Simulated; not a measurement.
{"formula": "GaCrTi3Se8", "space_group": "R3m", "property": "orbital make-up of the electronic states", "method": {"name": "r²SCAN, with Löwdin's projections of the states", "program": "our DFT code", "known_error": "In our tests on 61 crystals, our DFT code and VASP agreed within 0.05 eV on a centre and 1 point on a share nine times in ten, but another choice of orbitals often changes a share by 10 to 60% of itself, and typically moves a centre by 0.1 eV, or by 0.3 for an early metal's d and 0.7 for a metal's p."}, "notes": ["Our DFT code projects the states on free atoms' orbitals, made orthogonal by Löwdin's method, and our own script averages over energy, so counts and shares are approximate.", "A shell's centre is the mean energy of the middle 80% of its filled states, over all its element's atoms, and its marks are the means around their 10% and 90% points. Its count includes its share of the bonds, so a formally empty shell has one too.", "Energies are from the valence-band top, and states are counted down to −17 eV. A shell may have gaps between its marks, so its centre is a mean and needn't be a level. Weight in a distant band can pull a mark far out, and the centre too.", "The shares of the highest filled and the lowest empty state are means over any states that are degenerate with them. Those within 0.3 eV can differ, since a flatter band nearby can outweigh that state.", "The rest of the states lies in shells that aren't named, such as most elements' outer s, or in no orbital, as between the atoms. Most metals' empty p shells aren't projected on, so their neighbours' counts and shares take in part of that weight.", "These states are calculated without spin–orbit coupling, which would split Se 4p.", "The remaining notes are on the crystal's structure and ground state.", "r²SCAN can choose the wrong magnetic order, or give one to a crystal that really has none."], "caution": "The crystal's structure or ground state is in some doubt; see the notes after the results.", "values": {"filled_shells": {"Ga 4s": {"electrons_per_atom": 1.1, "centre_eV": -7.87, "lower_mark_eV": -14.0, "upper_mark_eV": -4.1}, "Ga 4p": {"electrons_per_atom": 1.7, "centre_eV": null, "lower_mark_eV": null, "upper_mark_eV": -2.2}, "Cr 3d": {"electrons_per_atom": 4.7, "centre_eV": -2.66, "lower_mark_eV": -4.9, "upper_mark_eV": -1.4}, "Ti 3d": {"electrons_per_atom": 2.7, "centre_eV": -2.41, "lower_mark_eV": -6.5, "upper_mark_eV": -0.1}, "Se 4p": {"electrons_per_atom": 4.5, "centre_eV": -3.13, "lower_mark_eV": -5.1, "upper_mark_eV": -1.5}}, "shares_within_0.3_eV_of_the_valence_band_top_percent": {"Ti 3d": 80, "Se 4p": 14, "Cr 3d": 1, "Ga 4s": 1, "Ga 4p": 1, "the rest": 3}, "shares_within_0.3_eV_of_the_conduction_band_bottom_percent": {"Ti 3d": 82, "Se 4p": 9, "Cr 3d": 4, "Ga 4s": 1, "the rest": 3}, "shares_of_the_highest_filled_state_percent": {"Ti 3d": 84, "Se 4p": 13, "Cr 3d": 1, "the rest": 2}, "shares_of_the_lowest_empty_state_percent": {"Ti 3d": 82, "Cr 3d": 7, "Se 4p": 6, "the rest": 4}}, "structure": {"cell": {"a": 7.391, "c": 18.19}, "sites": [["Ga", "3a", 0, 0, 0], ["Cr", "3a", 0, 0, 0.3777], ["Ti", "9b", 0.1879, 0.8121, 0.1995], ["Se", "3a", 0, 0, 0.1321], ["Se", "3a", 0, 0, 0.6242], ["Se", "9b", 0.1671, 0.8329, 0.453], ["Se", "9b", 0.1787, 0.8213, 0.9528]], "relaxed_in": "r²SCAN", "starting_structure": "a guess, made by putting other elements into another crystal's structure, and relaxing or resizing it with learned potentials"}, "ground_state": {"method": "r²SCAN", "program": "our DFT code", "energy_above_hull_meV_per_atom": 1, "magnetic_order": "antiferromagnetic"}, "notes_on_the_results": {"notes": ["Part of Ga 4p lies far down, among the s bands, which pull its lower mark down to −13.5 eV, and can pull its centre too, which comes out at −6.62 eV, so neither is given as a value.", "The remaining notes are on the crystal's structure and ground state.", "In its magnetic order, a distortion shifts atoms by up to 0.06 Å, which is averaged out in the structure that is given.", "Calculated moments can open a gap as narrow as this crystal's in one that is really a metal, as r²SCAN's do in TaSe₂, though a real gap may also be wider."]}, "run_times": {"this_property": ["Our DFT code, r²SCAN single point with density of states (26 atoms, 48 k-points, 384-point k-mesh for the density of states, spin-polarised): 17 min on 16 vCPUs (AMD EPYC)."]}}